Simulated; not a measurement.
{"series": "Adsorption of OHx on bare α-quartz SiO₂(0001), closed by siloxane bridges", "what_changes": "the number of H", "about": "These values are gathered from the members' own records, and the series may have further members that aren't given here. A pair of members is compared in the methods that have both. The methods disagree on it if two put it in opposite orders, each by more than any stated margin, and it's otherwise too close to tell if one is within that margin. Signs are counted likewise. A percentage is null where the mean size is within the margin. Agreement between methods doesn't show that they're right.", "quantities": [{"quantity": "adsorption energy, in eV", "methods_and_checks": ["Plane-wave PAW DFT, with one adsorbate in a periodic slab's cell. A learned potential proposed the poses, r²SCAN+rVV10 relaxed the best, and the other functionals took its lowest structure, which they relaxed again on metals and left as it was elsewhere, so another form may be lower in them. Each value is for the lowest structure found in which the adsorbate stays whole, counted from the clean slab and the free adsorbate, and is negative for binding. A member that reacted in every start, or in effect in its lowest structure, is missing. Reactions weren't searched for and no barrier was calculated, so a member with no remark on a lower product may be only metastable too. Members can also differ in their cell, as each one's coverage shows, and unlike surfaces in their slab's thickness and in how fully they're ended."], "members": [{"member": "O", "note": "0.7 per nm²; no bond to the surface; its class is unchecked against measurements", "r²SCAN+rVV10": -0.11, "rev-vdW-DF2": -0.12, "RPBE-D3": -0.1, "HSE06-D3": -0.06, "ωB97M-V": -0.08}, {"member": "OH", "note": "0.7 per nm²; O bonded to the surface's Si at 1.61 Å, with 1 Si–O bond of the slab opened; its class is unchecked against measurements", "r²SCAN+rVV10": -1.0, "rev-vdW-DF2": -1.14, "RPBE-D3": -1.04, "HSE06-D3": -0.82, "ωB97M-V": -0.9}, {"member": "H2O", "note": "0.7 per nm²; no bond to the surface; its class is unchecked against measurements", "r²SCAN+rVV10": -0.2, "rev-vdW-DF2": -0.17, "RPBE-D3": -0.2, "HSE06-D3": -0.18, "ωB97M-V": -0.19}], "agreement": {"margin": 0.05, "all methods": {"on_each_member's_sign": {"agree": 3, "disagree": 0}, "on_each_pair's_order": {"agree": 2, "disagree": 0, "too_close_to_tell": 1}}, "rev-vdW-DF2 against r²SCAN+rVV10": {"on_each_member's_sign": {"agree": 3, "disagree": 0}, "on_each_pair's_order": {"agree": 2, "disagree": 0, "too_close_to_tell": 1}, "mean_difference": -0.04, "mean_absolute_difference_as_percent_of_the_mean_size": 13.7, "mean_absolute_difference_in_changes_between_members_as_percent_of_their_mean_size": 19.1}, "RPBE-D3 against r²SCAN+rVV10": {"on_each_member's_sign": {"agree": 3, "disagree": 0}, "on_each_pair's_order": {"agree": 3, "disagree": 0}, "mean_difference": -0.01, "mean_absolute_difference_as_percent_of_the_mean_size": 3.8, "mean_absolute_difference_in_changes_between_members_as_percent_of_their_mean_size": 5.6}, "HSE06-D3 against r²SCAN+rVV10": {"on_each_member's_sign": {"agree": 3, "disagree": 0}, "on_each_pair's_order": {"agree": 3, "disagree": 0}, "mean_difference": 0.0833, "mean_absolute_difference_as_percent_of_the_mean_size": 19.1, "mean_absolute_difference_in_changes_between_members_as_percent_of_their_mean_size": 18.0}, "ωB97M-V against r²SCAN+rVV10": {"on_each_member's_sign": {"agree": 3, "disagree": 0}, "on_each_pair's_order": {"agree": 3, "disagree": 0}, "mean_difference": 0.0467, "mean_absolute_difference_as_percent_of_the_mean_size": 10.7, "mean_absolute_difference_in_changes_between_members_as_percent_of_their_mean_size": 10.1}}}]}